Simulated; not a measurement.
{"formula": "TaPt9Sn2", "space_group": "P4/mmm", "property": "plasma frequency and Fermi velocity", "method": {"name": "r²SCAN", "program": "The DFT code and BoltzTraP2 26.3.1", "known_error": "In our tests on 28 metals, its plasma frequencies missed the measured ones by 13% in the median and were mostly too high, most of all in the magnets Fe and FeSn, at 1.7 and 2.6 times the measured."}, "notes": ["BoltzTraP2 interpolated the bands from 270 irreducible k-points. The sums over the Fermi surface are at 300 K, without spin–orbit coupling. The plasma frequency is Drude's, unscreened. All electrons are taken to have one mean free path λ, which isn't calculated. Correlations that make electrons heavier are left out."], "values": {"plasma_frequency_eV": 2.31, "rms_fermi_velocity_1e5_m_per_s": 3.34, "resistivity_times_mean_free_path_1e-16_ohm_m2": 32.5, "lowest_plasma_frequency_eV": 1.99, "highest_plasma_frequency_eV": 2.45, "resistivity_times_mean_free_path_along_best_axis_1e-16_ohm_m2": 29.9, "resistivity_times_mean_free_path_along_worst_axis_1e-16_ohm_m2": 39.5}, "structure": {"cell": {"a": 4, "c": 12.095}, "sites": [["Ta", "1a", 0, 0, 0], ["Pt", "1c", 0.5, 0.5, 0], ["Pt", "2e", 0, 0.5, 0.5], ["Pt", "2h", 0.5, 0.5, 0.3285], ["Pt", "4i", 0, 0.5, 0.1572], ["Sn", "2g", 0, 0, 0.3354]], "relaxed_in": "r²SCAN", "starting_structure": "a guess, made by putting other elements into a known structure and scaling its cell"}, "ground_state": {"method": "r²SCAN", "program": "dft", "energy_above_hull_meV_per_atom": 14, "magnetic_order": "none"}, "notes_on_the_results": {"notes": ["The plasma frequency is 2.45 eV in the ab plane and 1.99 along c, with a root mean square of 2.31. On their own k-mesh, these sums have 0.29 states per eV and atom at the Fermi level.", "The resistivity times λ is 29.9 × 10⁻¹⁶ Ω m² in the ab plane and 39.5 along c, with a harmonic mean of 32.5."]}, "run_times": {"this_property": ["r²SCAN single point with band energies (12 atoms, 256 k-points, bands at 50 k-points): 22 s on 4 vCPUs (Intel Xeon).", "r²SCAN single point with band energies, 4 runs (12 atoms, 256 k-points): from 8 s (bands at 115 k-points) to 26 s (bands at 320 k-points) on 16 vCPUs, summing to 80 s.", "BoltzTraP2, band interpolation and Boltzmann transport, 3 runs (12 atoms, 8 bands): from 4 s (50 irreducible k-points) to 5 s (270 irreducible k-points) on 4 vCPUs (AMD EPYC), summing to 14 s.", "Together these used 24 vCPU-minutes."]}}